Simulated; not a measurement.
{"material": "Pm-3m LiTl(111) on Fm-3m ZrO₂(111)", "family": "metals on semiconductors and insulators", "design": {"substrate": "ZrO2 Fm-3m", "film": "LiTl", "fit": 1}, "method": "One abrupt interface between two stoichiometric slabs in vacuum, at 0 K, with the film strained to the substrate. Indices are on the axes of each space group's standard setting. Each crystal was relaxed beforehand in r²SCAN+rVV10 in VASP. The learned potential PET-MAD ranked its faces and endings, and with D3 chose the arrangement, and but for magnetic metals and some other magnets set the film's thinning and inner displacements and each slab's far face, which DFT holds as they are. r²SCAN+rVV10 in our DFT code (PAW, 480 eV, dipole correction) relaxed up to 6 Å on each side of the interface, and the same atoms of each slab alone, for up to three pairs of endings. The values are those of the pair with the highest work of separation less the cost of its two cuts, which is the potential's less what the bare slabs gain in DFT. Band edges are those of the unstrained bulk crystals in HSE06, plus any spin–orbit shift from r²SCAN in VASP, lined up by the atoms' potentials in each slab's middle, and followed to the interface along any field there.", "check_against_measurements": {"summary": "The barriers were compared with published measurements on 249 pairs, whatever face was measured and with a pair's two barriers related by its measured gap, and were 0.45 eV off for electrons and 0.53 for holes (root mean square), with the largest misses on wide gaps. Their differences between two substrates under one metal beat predicting none, though for electrons only narrowly without the gaps of over 5 eV, but those between two metals on one substrate didn't: they were 0.44 eV off against 0.38, though 70% of those measured at 0.2 eV or more had the right sign. The works were compared with those of 62 pairs, mostly from liquid drops on ceramics or glass and then raised by 28% (the median by which the solid metals' calculated surface energies exceed their liquids' measured surface tensions), and were 0.76 J/m² too high on average, most of all on nitrides, SiC and diamond, and their differences were worse than predicting none (1.04 against 0.54 J/m²). The dipole is unchecked. Where two metals' barriers were calculated to differ by 0.65 eV or more, the measured difference was typically a third of that, so a ranking of metals is the calculation's, and may not hold in real contacts. The 25 electron barriers that were calculated at 0.6 eV or less, with 1.5 eV or more for holes, were 0.5 eV too low on average. About a fifth of the library was added after this comparison: most of its magnets, ordered alloys and semimetals, every crystal of over 24 atoms, and those with Pr, Nd or a noble gas. Eleven electron barriers with those metals, seven of them Cr's, were then 0.77 eV off, or 0.43 without Cr on BN, which was 2.2 eV too low. Three more were stopped unfinished.", "properties": {"electron barrier": {"bar": "missed, with an error in a change of substrate of 0.63 eV, against a bar of 0.40 and 1.31 for predicting no change", "least_change_taken_as_resolved": "0.65 eV"}, "hole barrier": {"bar": "missed, with an error in a change of substrate of 0.80 eV, against a bar of 0.40 and 1.71 for predicting no change", "least_change_taken_as_resolved": "0.8 eV"}}, "failed": {"a barrier's change between two metals on one substrate": "an error of 0.44 eV, against a bar of 0.40 and 0.38 for predicting no change", "work of separation": "an error in a change of 1.04 J/m², against a bar of 0.45 and 0.54 for predicting no change"}}, "known_limit": "Against measurements of liquid metals on crystals with a gap, this method's works of separation did worse than predicting no change. They are those of ideal, clean faces, and can be many times the measured ones, above all on diamond, SiC and nitrides. Our DFT code often warns that a k-mesh, which is shifted off Γ, lacks the crystal's symmetry. For 107 bulk crystals with that warning, the HSE06 gaps were within 0.1 eV of VASP's. Its effect on the slabs is untested.", "warnings": ["Nothing tests how far the two crystals would react in time, or whether this interface could be grown. Other faces, endings or oxygen contents can give very different values."], "caution": "Some of these results are doubtful; see the notes after them.", "substrate": {"formula": "ZrO2", "space_group": "Fm-3m", "lattice_lengths_A": [5.081, 5.081, 5.081], "face": "(111)", "cells_in_the_ending": 1, "outer_planes_before_relaxing": "O, Zr at 0.7 Å, O at 1.5 Å, O at 2.9 Å", "on_the_relaxed_bare_face": "each element's outermost atom lies at a depth of 0.0 Å for O and 0.8 Å for Zr", "hse06_gap_eV": 5.0, "r2scan_rvv10_gap_without_spin_orbit_coupling_eV": 3.89, "spin_orbit_coupling_included": true, "bare_ionisation_energy_eV": 7.88, "bare_electron_affinity_eV": 2.89}, "film": {"formula": "LiTl", "space_group": "Pm-3m", "lattice_lengths_A": [3.43, 3.43, 3.43], "face": "(111)", "cells_in_the_ending": 1, "outer_planes_before_relaxing": "Li, Tl at 1.0 Å, Li at 2.0 Å, Tl at 3.0 Å", "on_the_relaxed_bare_face": "each element's outermost atom lies at a depth of 0.0 Å for Li and 0.9 Å for Tl", "note": "The lattice lengths are the unstrained crystal's, and the bare levels the strained film's.", "bare_work_function_eV": 3.24}, "fit": "4 cells of LiTl(111) on 7 of ZrO₂(111), with [01-1] along [2-31], in 78.2 Å² and 195 atoms; the film is strained by −2.0% and −2.0% in the plane and +1.0% along its normal", "values": {"electron_barrier_eV": 0.43, "hole_barrier_eV": 4.56, "work_of_separation_J_per_m2": 0.66, "shortest_distance_across_A": 1.83, "interface_dipole_eV": -0.08}, "standard_errors": {"electron_barrier_eV": 0.2, "hole_barrier_eV": 0.2, "interface_dipole_eV": 0.2}, "definitions": {"electron_barrier_eV": "The substrate's conduction edge less the Fermi level.", "hole_barrier_eV": "The Fermi level less the substrate's valence edge.", "work_of_separation_J_per_m2": "The energy to part the interface into two relaxed slabs, with the film still strained.", "shortest_distance_across_A": "The shortest distance between an atom of the substrate and one of the film.", "interface_dipole_eV": "How far joining raises the film's levels against the substrate's, from where a common vacuum level puts them.", "standard_errors": "Rough allowances for tied endings, a field in a slab, charge in r²SCAN's bands or a semimetal's gap on the k-mesh. They aren't statistical, and leave out the method's own error."}, "search": ["the learned potential PET-MAD, with D3's dispersion, relaxed 32 placings of 2 pairs of endings, and has a work of separation of 1.09 J/m² for this one", "ZrO₂ ends, before relaxing and in one cell of its face, in O, Zr at 0.7 Å, O at 1.5 Å, O at 2.9 Å", "LiTl ends, before relaxing and in one cell of its face, in Li, Tl at 1.0 Å, Li at 2.0 Å, Tl at 3.0 Å"], "other_endings": ["in the same DFT with LiTl ending in Tl, Li at 1.0 Å, Tl at 2.0 Å, Li at 3.0 Å, which ranks 0.15 J/m² behind: electron barrier 0.93 eV, hole barrier 4.07 eV, dipole +0.11 eV and work of separation 0.51 J/m², with a bare work function of 3.92 eV for LiTl and Li–O nearest across (its joined cell's furthest atom, of Li, moved 1.65 Å; less sure, for a rearranged joined cell and a slab that may have changed form)"], "bonding": "shortest distance across 1.83 Å (Li–O, the film's atom first); contacts within 1.17 times their covalent radii and 0.7 Å of both atoms' shortest: Li–O 5.1 per nm² at 1.83–1.90 Å", "structure": {"cell_A": [[-1.796, 9.334, 0.0], [-7.185, -6.223, 0.0], [0.0, 0.0, 46.08]], "symbols": "O Zr O O Zr O O Zr O O Zr O O Zr O O Zr O O Zr O O Zr O O Zr O O Zr O O Zr O O Zr O O Zr O O Zr O O Zr O O Zr O O Zr O O Zr O O Zr O O Zr O O Zr O O Zr O O Zr O O Zr O O Zr O O Zr O O Zr O O Zr O O Zr O O Zr O O Zr O O Zr O O Zr O O Zr O O Zr O O Zr O O Zr O O Zr O O Zr O O Zr O O Zr O O Zr O O Zr O O Zr O O Zr O O Zr O O Zr O O Zr O O Zr O Tl Li Tl Li Tl Li Tl Li Tl Li Tl Li Tl Li Tl Li Tl Li Tl Li Tl Li Tl Li Tl Li Tl Li Tl Li Tl Li Tl Li Tl Li Tl Li Tl Li Tl Li Tl Li Tl Li Tl Li", "substrate_atoms": 147, "positions_from_the_learned_potential_A": [[-5.39, -1.04, 6.96], [-5.39, -3.12, 7.76], [-3.59, -2.08, 8.5], [-5.39, -3.11, 9.9], [-3.6, -2.08, 10.65], [-5.39, -1.04, 11.38], [-3.59, -2.07, 12.85], [-5.39, -1.04, 13.58], [-5.39, -3.11, 14.32], [-5.39, -1.04, 15.78], [-5.39, -3.11, 16.52], [-3.59, -2.07, 17.25], [-5.39, -3.11, 18.72], [-3.59, -2.07, 19.45], [-5.39, -1.04, 20.18], [-3.6, -2.06, 21.67], [-5.38, -1.05, 22.35], [-5.34, -3.14, 23.14], [-5.37, -1.06, 24.56], [-5.44, -3.12, 25.27], [-3.56, -1.99, 26.21], [-7.18, 2.07, 6.96], [-7.19, -0.01, 7.76], [-5.39, 1.04, 8.5], [-7.18, -0.0, 9.9], [-5.39, 1.03, 10.65], [-7.18, 2.07, 11.38], [-5.39, 1.04, 12.85], [-7.19, 2.07, 13.58], [-7.19, 0.0, 14.32], [-7.19, 2.07, 15.78], [-7.19, 0.0, 16.52], [-5.39, 1.04, 17.25], [-7.19, 0.0, 18.72], [-5.39, 1.04, 19.45], [-7.19, 2.07, 20.18], [-5.39, 1.03, 21.7], [-7.19, 2.09, 22.35], [-7.19, 0.03, 23.18], [-7.16, 2.18, 24.6], [-7.16, 0.0, 25.25], [-5.36, 1.01, 26.06], [-3.59, 2.07, 6.96], [-3.59, -0.01, 7.76], [-1.79, 1.04, 8.5], [-3.59, -0.0, 9.9], [-1.8, 1.03, 10.65], [-3.59, 2.07, 11.38], [-1.8, 1.04, 12.85], [-3.59, 2.07, 13.58], [-3.59, 0.0, 14.32], [-3.59, 2.07, 15.78], [-3.59, 0.0, 16.52], [-1.8, 1.04, 17.25], [-3.59, 0.0, 18.72], [-1.8, 1.04, 19.45], [-3.59, 2.07, 20.18], [-1.79, 1.04, 21.68], [-3.59, 2.08, 22.31], [-3.56, -0.01, 23.15], [-3.6, 2.08, 24.53], [-3.58, -0.01, 25.25], [-1.78, 1.06, 26.04], [-5.39, 5.19, 6.96], [-5.39, 3.1, 7.76], [-3.59, 4.15, 8.5], [-5.39, 3.11, 9.9], [-3.6, 4.15, 10.65], [-5.39, 5.18, 11.38], [-3.59, 4.15, 12.85], [-5.39, 5.19, 13.58], [-5.39, 3.11, 14.32], [-5.39, 5.19, 15.78], [-5.39, 3.11, 16.52], [-3.59, 4.15, 17.25], [-5.39, 3.11, 18.72], [-3.59, 4.15, 19.45], [-5.39, 5.19, 20.18], [-3.58, 4.15, 21.66], [-5.4, 5.19, 22.33], [-5.37, 3.14, 23.12], [-5.41, 5.15, 24.73], [-5.28, 3.01, 25.21], [-3.58, 4.0, 26.23], [-7.18, -4.15, 6.96], [-1.8, 9.33, 7.76], [-7.18, 4.15, 8.5], [-8.98, 3.11, 9.9], [-7.19, 4.15, 10.65], [-7.18, -4.15, 11.38], [-7.19, 4.15, 12.85], [-7.19, -4.15, 13.58], [-0.0, 0.0, 14.32], [-7.19, -4.15, 15.78], [-0.0, 0.0, 16.52], [-7.19, 4.15, 17.25], [-0.0, 0.0, 18.72], [-7.19, 4.15, 19.45], [-7.19, -4.15, 20.18], [-7.2, 4.14, 21.68], [-7.19, -4.15, 22.33], [-0.01, -0.0, 23.14], [-7.19, -4.12, 24.49], [-7.19, -6.17, 25.25], [-7.53, 4.33, 26.32], [-1.79, 5.19, 6.96], [-1.8, 3.1, 7.76], [-7.18, -2.08, 8.5], [-1.8, 3.11, 9.9], [-7.19, -2.08, 10.65], [-1.8, 5.18, 11.38], [-7.19, -2.07, 12.85], [-1.8, 5.19, 13.58], [-1.8, 3.11, 14.32], [-1.8, 5.19, 15.78], [-1.8, 3.11, 16.52], [-7.19, -2.07, 17.25], [-1.8, 3.11, 18.72], [-7.19, -2.07, 19.45], [-1.8, 5.19, 20.18], [-7.18, -2.06, 21.71], [-1.81, 5.18, 22.35], [-1.81, 3.13, 23.13], [-1.87, 5.21, 24.59], [-1.77, 3.12, 25.24], [-7.22, -2.06, 26.06], [-1.79, -1.04, 6.96], [-3.59, 6.21, 7.76], [-1.79, 7.26, 8.5], [-3.59, 6.22, 9.9], [-1.8, 7.26, 10.65], [-1.8, -1.04, 11.38], [-1.8, 7.26, 12.85], [-1.8, -1.04, 13.58], [-3.59, 6.22, 14.32], [-1.8, -1.04, 15.78], [-3.59, 6.22, 16.52], [-1.8, 7.26, 17.25], [-3.59, 6.22, 18.72], [-1.8, 7.26, 19.45], [-1.8, -1.04, 20.18], [-1.8, 7.25, 21.7], [-1.79, -1.04, 22.34], [-3.66, 6.2, 23.16], [-1.76, -1.1, 24.6], [-3.62, 6.23, 25.28], [-1.69, 7.27, 26.19], [-5.9, 5.41, 39.12], [-3.2, 5.93, 38.01], [-4.1, 3.34, 37.23], [-5.89, 5.41, 36.06], [-3.2, 5.93, 35.18], [-4.1, 3.34, 34.14], [-5.9, 5.41, 33.07], [-3.17, 5.93, 32.26], [-4.09, 3.31, 31.07], [-5.91, 5.4, 30.22], [-3.28, 5.99, 29.42], [-3.83, 3.68, 28.05], [-1.41, 3.86, 39.12], [-5.89, -1.85, 38.01], [-6.79, -4.44, 37.23], [-1.4, 3.86, 36.06], [-5.89, -1.85, 35.18], [-6.79, -4.44, 34.14], [-1.39, 3.84, 33.09], [-5.92, -1.85, 32.19], [-6.8, -4.42, 31.01], [-1.45, 3.85, 30.17], [-6.0, -1.84, 29.18], [-6.44, -4.59, 28.02], [-5.0, 0.74, 39.12], [-2.3, 1.26, 38.01], [-3.2, -1.33, 37.23], [-4.99, 0.74, 36.06], [-2.3, 1.26, 35.18], [-3.2, -1.33, 34.14], [-5.0, 0.74, 33.03], [-2.28, 1.27, 32.18], [-3.23, -1.31, 31.09], [-4.94, 0.7, 30.03], [-2.26, 1.19, 29.08], [-3.38, -1.78, 28.04], [-2.3, 8.52, 39.12], [-6.79, 2.82, 38.01], [-7.69, 0.22, 37.23], [-2.3, 8.52, 36.06], [-6.79, 2.82, 35.18], [-7.69, 0.23, 34.14], [-2.31, 8.54, 33.12], [-6.83, 2.82, 32.2], [-7.68, 0.23, 30.95], [-2.29, 8.57, 30.3], [-6.65, 2.78, 29.24], [-8.51, 0.97, 27.97]], "relaxed_positions_A": [[-5.39, -1.04, 6.96], [-5.39, -3.12, 7.76], [-3.59, -2.08, 8.5], [-5.39, -3.11, 9.9], [-3.6, -2.08, 10.65], [-5.39, -1.04, 11.38], [-3.59, -2.07, 12.85], [-5.39, -1.04, 13.58], [-5.39, -3.11, 14.32], [-5.39, -1.04, 15.78], [-5.39, -3.11, 16.52], [-3.59, -2.07, 17.25], [-5.39, -3.11, 18.72], [-3.59, -2.07, 19.45], [-5.39, -1.04, 20.18], [-3.61, -2.05, 21.63], [-5.37, -1.05, 22.4], [-5.33, -3.14, 23.13], [-5.37, -1.07, 24.53], [-5.43, -3.12, 25.33], [-3.59, -2.0, 26.15], [-7.18, 2.07, 6.96], [-7.19, -0.01, 7.76], [-5.39, 1.04, 8.5], [-7.18, -0.0, 9.9], [-5.39, 1.03, 10.65], [-7.18, 2.07, 11.38], [-5.39, 1.04, 12.85], [-7.19, 2.07, 13.58], [-7.19, 0.0, 14.32], [-7.19, 2.07, 15.78], [-7.19, 0.0, 16.52], [-5.39, 1.04, 17.25], [-7.19, 0.0, 18.72], [-5.39, 1.04, 19.45], [-7.19, 2.07, 20.18], [-5.39, 1.03, 21.68], [-7.19, 2.1, 22.4], [-7.2, 0.04, 23.19], [-7.16, 2.22, 24.58], [-7.17, 0.0, 25.27], [-5.39, 0.98, 26.0], [-3.59, 2.07, 6.96], [-3.59, -0.01, 7.76], [-1.79, 1.04, 8.5], [-3.59, -0.0, 9.9], [-1.8, 1.03, 10.65], [-3.59, 2.07, 11.38], [-1.8, 1.04, 12.85], [-3.59, 2.07, 13.58], [-3.59, 0.0, 14.32], [-3.59, 2.07, 15.78], [-3.59, 0.0, 16.52], [-1.8, 1.04, 17.25], [-3.59, 0.0, 18.72], [-1.8, 1.04, 19.45], [-3.59, 2.07, 20.18], [-1.8, 1.05, 21.65], [-3.59, 2.08, 22.36], [-3.55, -0.0, 23.15], [-3.64, 2.09, 24.51], [-3.59, -0.01, 25.29], [-1.8, 1.08, 25.91], [-5.39, 5.19, 6.96], [-5.39, 3.1, 7.76], [-3.59, 4.15, 8.5], [-5.39, 3.11, 9.9], [-3.6, 4.15, 10.65], [-5.39, 5.18, 11.38], [-3.59, 4.15, 12.85], [-5.39, 5.19, 13.58], [-5.39, 3.11, 14.32], [-5.39, 5.19, 15.78], [-5.39, 3.11, 16.52], [-3.59, 4.15, 17.25], [-5.39, 3.11, 18.72], [-3.59, 4.15, 19.45], [-5.39, 5.19, 20.18], [-3.57, 4.15, 21.63], [-5.4, 5.19, 22.4], [-5.38, 3.15, 23.09], [-5.41, 5.14, 24.72], [-5.3, 3.02, 25.28], [-3.55, 3.99, 26.19], [-7.18, -4.15, 6.96], [-1.8, 9.33, 7.76], [-7.18, 4.15, 8.5], [-8.98, 3.11, 9.9], [-7.19, 4.15, 10.65], [-7.18, -4.15, 11.38], [-7.19, 4.15, 12.85], [-7.19, -4.15, 13.58], [0.0, 0.0, 14.32], [-7.19, -4.15, 15.78], [0.0, 0.0, 16.52], [-7.19, 4.15, 17.25], [0.0, 0.0, 18.72], [-7.19, 4.15, 19.45], [-7.19, -4.15, 20.18], [-7.21, 4.14, 21.65], [-7.19, -4.14, 22.37], [-0.04, -0.01, 23.13], [-7.16, -4.1, 24.47], [-7.2, -6.16, 25.28], [-7.55, 4.36, 26.28], [-1.79, 5.19, 6.96], [-1.8, 3.1, 7.76], [-7.18, -2.08, 8.5], [-1.8, 3.11, 9.9], [-7.19, -2.08, 10.65], [-1.8, 5.18, 11.38], [-7.19, -2.07, 12.85], [-1.8, 5.19, 13.58], [-1.8, 3.11, 14.32], [-1.8, 5.19, 15.78], [-1.8, 3.11, 16.52], [-7.19, -2.07, 17.25], [-1.8, 3.11, 18.72], [-7.19, -2.07, 19.45], [-1.8, 5.19, 20.18], [-7.18, -2.05, 21.69], [-1.83, 5.2, 22.4], [-1.81, 3.12, 23.13], [-1.9, 5.22, 24.56], [-1.78, 3.13, 25.26], [-7.25, -2.03, 25.99], [-1.79, -1.04, 6.96], [-3.59, 6.21, 7.76], [-1.79, 7.26, 8.5], [-3.59, 6.22, 9.9], [-1.8, 7.26, 10.65], [-1.8, -1.04, 11.38], [-1.8, 7.26, 12.85], [-1.8, -1.04, 13.58], [-3.59, 6.22, 14.32], [-1.8, -1.04, 15.78], [-3.59, 6.22, 16.52], [-1.8, 7.26, 17.25], [-3.59, 6.22, 18.72], [-1.8, 7.26, 19.45], [-1.8, -1.04, 20.18], [-1.8, 7.25, 21.67], [-1.8, -1.06, 22.4], [-3.68, 6.2, 23.12], [-1.77, -1.13, 24.6], [-3.61, 6.23, 25.39], [-1.68, 7.27, 26.12], [-5.85, 5.45, 39.08], [-3.16, 5.97, 37.97], [-4.05, 3.38, 37.19], [-5.85, 5.45, 36.02], [-3.15, 5.97, 35.15], [-4.05, 3.38, 34.1], [-5.86, 5.43, 33.11], [-3.1, 5.95, 32.15], [-4.07, 3.28, 31.07], [-5.9, 5.36, 30.2], [-3.29, 5.98, 29.31], [-3.78, 3.61, 28.04], [-1.36, 3.9, 39.08], [-5.85, -1.8, 37.97], [-6.75, -4.4, 37.19], [-1.36, 3.9, 36.02], [-5.85, -1.8, 35.15], [-6.75, -4.39, 34.1], [-1.38, 3.86, 33.06], [-5.91, -1.83, 32.1], [-6.76, -4.46, 31.03], [-1.45, 3.74, 30.1], [-5.97, -1.93, 29.07], [-6.33, -4.67, 28.06], [-4.95, 0.79, 39.08], [-2.26, 1.31, 37.97], [-3.15, -1.29, 37.19], [-4.95, 0.79, 36.02], [-2.25, 1.31, 35.15], [-3.15, -1.28, 34.1], [-4.93, 0.78, 33.08], [-2.24, 1.24, 32.06], [-3.18, -1.37, 31.13], [-4.81, 0.61, 30.0], [-2.16, 1.04, 28.87], [-3.38, -1.78, 28.02], [-2.26, 8.57, 39.08], [-6.75, 2.86, 37.97], [-7.64, 0.27, 37.19], [-2.25, 8.56, 36.02], [-6.74, 2.86, 35.15], [-7.64, 0.27, 34.1], [-2.25, 8.56, 33.16], [-6.79, 2.78, 32.07], [-7.63, 0.17, 30.77], [-2.22, 8.56, 30.31], [-6.48, 2.68, 29.05], [-8.68, 1.18, 27.93]], "largest_force_eV_per_A": 0.056}, "notes_on_the_results": {"warnings": ["The Fermi level has reached r²SCAN's own conduction band, whose carriers hold it back, so the barriers are less sure. The edges are read just behind the relaxed atoms.", "The joined cell has rearranged, moving an atom of Li in LiTl by 1.4 Å, and another search could end elsewhere."]}, "run_times": ["structure search with the learned potential PET-MAD and D3 (195 atoms): 524 s on 16 vCPUs (AMD EPYC).", "r²SCAN+rVV10 potentials and edges of a bulk crystal in our DFT code (3 atoms): 3 s on 16 vCPUs (AMD EPYC).", "HSE06 band edges of a bulk crystal in our DFT code (3 atoms): 7 s on 16 vCPUs (Intel Xeon).", "r²SCAN+rVV10 relaxation of a slab in our DFT code, 5 runs (48 to 195 atoms): 69 to 868 s each on 16 vCPUs (AMD EPYC, Intel Xeon).", "r²SCAN+rVV10 single point of a slab in our DFT code, 2 runs (195 atoms): 161 to 185 s each on 60 vCPUs (AMD EPYC, Intel Xeon).", "r²SCAN+rVV10 single point of a slab in our DFT code, 3 runs (48 to 147 atoms): 35 to 192 s each on 16 vCPUs (AMD EPYC, Intel Xeon)."]}